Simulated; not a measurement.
{"formula": "LuNbO4", "space_group": "I4_1/a", "property": "orbital make-up of the electronic states", "method": {"name": "r²SCAN, with Löwdin's projections of the states", "program": "our DFT code", "known_error": "In our tests on 61 crystals, our DFT code and VASP agreed within 0.05 eV on a centre and 1 point on a share nine times in ten, but another choice of orbitals often changes a share by 10 to 60% of itself, and typically moves a centre by 0.1 eV, or by 0.3 for an early metal's d and 0.7 for a metal's p."}, "notes": ["Our DFT code projects the states on free atoms' orbitals, made orthogonal by Löwdin's method, and our own script averages over energy, so counts and shares are approximate.", "A shell's centre is the mean energy of the middle 80% of its filled states, over all its element's atoms, and its marks are the means around their 10% and 90% points. Its count includes its share of the bonds, so a formally empty shell has one too.", "What a shell has below the lowest energy that is counted, as in the 2s bands of N, O and F, is left out, so its count can be short.", "Energies are from the valence-band top, and states are counted down to −12 eV. A shell may have gaps between its marks, so its centre is a mean and needn't be a level. Weight in a distant band can pull a mark far out, and the centre too.", "The shares of the highest filled and the lowest empty state are means over any states that are degenerate with them. Those within 0.3 eV can differ, since a flatter band nearby can outweigh that state.", "The rest of the states lies in shells that aren't named, such as most elements' outer s, or in no orbital, as between the atoms. Most metals' empty p shells aren't projected on, so their neighbours' counts and shares take in part of that weight.", "The d shell of Lu is wide enough to take in part of the neighbours' states, so its weight in the filled states can be too high.", "r²SCAN puts Lu's filled 4f levels too high, so their centre is too shallow, and their share of the highest filled states can be too high.", "These states are calculated without spin–orbit coupling, which would split Lu 4f.", "The remaining notes are on the crystal's structure and ground state.", "In a wide-gap oxide of Ti, V, Nb, Ta, Mo or W, the gap in r²SCAN is typically 0 to 15% below the measured edge of absorption, by our tests."], "values": {"filled_shells": {"Lu 5d": {"electrons_per_atom": 1.1, "centre_eV": -3.05, "lower_mark_eV": -4.5, "upper_mark_eV": -1.0}, "Lu 4f": {"electrons_per_atom": 14.0, "centre_eV": -1.6, "lower_mark_eV": -2.1, "upper_mark_eV": -1.1}, "Nb 4d": {"electrons_per_atom": 2.6, "centre_eV": -3.51, "lower_mark_eV": -4.6, "upper_mark_eV": -1.6}, "O 2p": {"electrons_per_atom": 4.9, "centre_eV": -2.26, "lower_mark_eV": -4.2, "upper_mark_eV": -0.4}}, "shares_within_0.3_eV_of_the_valence_band_top_percent": {"O 2p": 90, "Lu 4f": 5, "Lu 5d": 1, "Nb 4d": 1, "the rest": 2}, "shares_within_0.3_eV_of_the_conduction_band_bottom_percent": {"Nb 4d": 71, "O 2p": 17, "Lu 5d": 6, "the rest": 5}, "shares_of_the_highest_filled_state_percent": {"O 2p": 95, "Lu 4f": 3, "the rest": 1}, "shares_of_the_lowest_empty_state_percent": {"Nb 4d": 73, "O 2p": 15, "Lu 5d": 3, "the rest": 9}}, "structure": {"origin_choice": 2, "cell": {"a": 5.134, "c": 10.816}, "sites": [["Lu", "4a", 0, 0.25, 0.125], ["Nb", "4b", 0, 0.25, 0.625], ["O", "16f", 0.1828, 0.0024, 0.2845]], "relaxed_in": "r²SCAN", "starting_structure": "a guess, made by putting other elements into another crystal's structure, and relaxing or resizing it with learned potentials"}, "ground_state": {"method": "r²SCAN", "program": "our DFT code", "energy_above_hull_meV_per_atom": 0, "magnetic_order": "none"}, "run_times": {"this_property": ["Our DFT code, r²SCAN single point with density of states (12 atoms, 6×6×6 k-mesh, 12×12×12 k-mesh for the density of states): 16 s on 16 vCPUs (AMD EPYC)."]}}